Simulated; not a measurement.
{"series": "The ideal strength of polar orthorhombic crystals in tension along [0 1 0]", "what_changes": "the crystal", "about": "These values are gathered from the members' own records, and the series may have further members that aren't given here. A pair of members is compared in the methods that have both. The methods disagree on it if two put it in opposite orders, each by more than any stated margin, and it's otherwise too close to tell if one is within that margin. Signs are counted likewise. A percentage is null where the mean size is within the margin. Agreement between methods doesn't show that they're right.", "quantities": [{"quantity": "the peak stress, in GPa", "methods_and_checks": ["The ideal strength is the first peak of the true stress against the engineering strain, along a path that keeps the cell's periodicity and the symmetry that the load leaves. It is an upper bound for a crystal with no defects, and real ones usually fail far below it. Each functional followed its own path in VASP 6.6.1 (a patched build), but any value of HSE06's is an estimate from a single point. On the cases calculated so far, the main method missed its check against published measurements, most of them taken from abstracts or at second hand: the limit in tension should be at least the strength of the best whiskers, nanowires and sheets, and was 2.4 times that at the median of 31 axes. But it was over 10% below in 5, mostly fcc metals along [1 1 0], whose measurements are themselves doubtful. Over all, the order was right in 84% of the pairs whose measurements differ by over 30%."], "members": [{"member": "polar orthorhombic ZrO2", "r2SCAN": 37.6, "PBEsol": 36.7, "RPBE": 28.6, "HSE06": 37.2}, {"member": "polar orthorhombic HfO2", "r2SCAN": 42.8, "PBEsol": 40.9, "RPBE": 34.2, "HSE06": 42.3}], "agreement": {"margin": 0.2, "all methods": {"on_each_member's_sign": {"agree": 2, "disagree": 0}, "on_each_pair's_order": {"agree": 1, "disagree": 0}}, "PBEsol against r2SCAN": {"on_each_member's_sign": {"agree": 2, "disagree": 0}, "on_each_pair's_order": {"agree": 1, "disagree": 0}, "mean_difference": -1.4, "mean_absolute_difference_as_percent_of_the_mean_size": 3.5, "mean_absolute_difference_in_changes_between_members_as_percent_of_their_mean_size": 19.2}, "RPBE against r2SCAN": {"on_each_member's_sign": {"agree": 2, "disagree": 0}, "on_each_pair's_order": {"agree": 1, "disagree": 0}, "mean_difference": -8.8, "mean_absolute_difference_as_percent_of_the_mean_size": 21.9, "mean_absolute_difference_in_changes_between_members_as_percent_of_their_mean_size": 7.7}, "HSE06 against r2SCAN": {"on_each_member's_sign": {"agree": 2, "disagree": 0}, "on_each_pair's_order": {"agree": 1, "disagree": 0}, "mean_difference": -0.45, "mean_absolute_difference_as_percent_of_the_mean_size": 1.1, "mean_absolute_difference_in_changes_between_members_as_percent_of_their_mean_size": 1.9}}}, {"quantity": "the strain at the peak, in per cent", "methods_and_checks": ["The ideal strength is the first peak of the true stress against the engineering strain, along a path that keeps the cell's periodicity and the symmetry that the load leaves. It is an upper bound for a crystal with no defects, and real ones usually fail far below it. Each functional followed its own path in VASP 6.6.1 (a patched build), but any value of HSE06's is an estimate from a single point. On the cases calculated so far, the main method missed its check against published measurements, most of them taken from abstracts or at second hand: the limit in tension should be at least the strength of the best whiskers, nanowires and sheets, and was 2.4 times that at the median of 31 axes. But it was over 10% below in 5, mostly fcc metals along [1 1 0], whose measurements are themselves doubtful. Over all, the order was right in 84% of the pairs whose measurements differ by over 30%."], "members": [{"member": "polar orthorhombic ZrO2", "r2SCAN": 15.0, "PBEsol": 15.0, "RPBE": 10.6}, {"member": "polar orthorhombic HfO2", "r2SCAN": 15.0, "PBEsol": 15.0, "RPBE": 12.5}], "agreement": {"margin": 2.0, "all methods": {"on_each_member's_sign": {"agree": 2, "disagree": 0}, "on_each_pair's_order": {"agree": 0, "disagree": 0, "too_close_to_tell": 1}}, "PBEsol against r2SCAN": {"on_each_member's_sign": {"agree": 2, "disagree": 0}, "on_each_pair's_order": {"agree": 0, "disagree": 0, "too_close_to_tell": 1}, "mean_difference": 0.0, "mean_absolute_difference_as_percent_of_the_mean_size": 0.0, "mean_absolute_difference_in_changes_between_members_as_percent_of_their_mean_size": null}, "RPBE against r2SCAN": {"on_each_member's_sign": {"agree": 2, "disagree": 0}, "on_each_pair's_order": {"agree": 0, "disagree": 0, "too_close_to_tell": 1}, "mean_difference": -3.45, "mean_absolute_difference_as_percent_of_the_mean_size": 23.0, "mean_absolute_difference_in_changes_between_members_as_percent_of_their_mean_size": null}}}]}